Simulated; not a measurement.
{"formula": "HfAgSi", "space_group": "P-6m2", "property": "orbital make-up of the electronic states", "method": {"name": "r²SCAN, with Löwdin's projections of the states", "program": "our DFT code", "known_error": "In our tests on 61 crystals, our DFT code and VASP agreed within 0.05 eV on a centre and 1 point on a share nine times in ten, but another choice of orbitals often changes a share by 10 to 60% of itself, and typically moves a centre by 0.1 eV, or by 0.3 for an early metal's d and 0.7 for a metal's p."}, "notes": ["Our DFT code projects the states on free atoms' orbitals, made orthogonal by Löwdin's method, and our own script averages over energy, so counts and shares are approximate.", "A shell's centre is the mean energy of the middle 80% of its filled states, over all its element's atoms, and its marks are the means around their 10% and 90% points. Its count includes its share of the bonds, so a formally empty shell has one too.", "Energies are from the Fermi level, and states are counted down to −12 eV, or −17 for Hf 5d and Si 3p. A shell may have gaps between its marks, so its centre is a mean and needn't be a level. Weight in a distant band can pull a mark far out, and the centre too.", "Densities of states are of both spins, and are converged to about 5%, except beside narrow peaks and in dips. Those at the Fermi level are averaged over about 0.1 eV, so beside a steep edge they take in its tail.", "The rest of the states lies in shells that aren't named, such as most elements' outer s, or in no orbital, as between the atoms. Most metals' empty p shells aren't projected on, so their neighbours' counts and shares take in part of that weight.", "These states are calculated without spin–orbit coupling, which would split Hf 5d."], "caution": "The crystal's structure or ground state is in some doubt; see the notes after the results.", "values": {"filled_shells": {"Hf 5d": {"electrons_per_atom": 3.3, "centre_eV": -2.8, "lower_mark_eV": -7.6, "upper_mark_eV": -0.4}, "Ag 4d": {"electrons_per_atom": 9.6, "centre_eV": -6.39, "lower_mark_eV": -7.3, "upper_mark_eV": -4.7}, "Si 3p": {"electrons_per_atom": 3.1, "centre_eV": -4.04, "lower_mark_eV": -7.3, "upper_mark_eV": -1.6}}, "states_at_the_fermi_level_per_eV_per_atom": 0.49, "mean_states_per_eV_per_atom_in_ranges_from_the_fermi_level": {"−1.5 to 0 eV": 0.42, "−0.3 to 0 eV": 0.45, "0 to 0.3 eV": 0.43, "0 to 1.5 eV": 0.46}, "shares_at_the_fermi_level_percent": {"Hf 5d": 66, "Si 3p": 12, "Ag 4d": 8, "the rest": 13}, "states_at_the_fermi_level_per_eV_per_atom_of_its_element": {"Hf 5d": 0.98, "Ag 4d": 0.12, "Si 3p": 0.18}}, "structure": {"cell": {"a": 4.332, "c": 3.144}, "sites": [["Hf", "1a", 0, 0, 0], ["Ag", "1d", "1/3", "2/3", 0.5], ["Si", "1f", "2/3", "1/3", 0.5]], "relaxed_in": "r²SCAN", "starting_structure": "a guess, made by putting other elements into a known structure and scaling its cell"}, "ground_state": {"method": "r²SCAN", "program": "our DFT code", "energy_above_hull_meV_per_atom": 350, "magnetic_order": "none"}, "notes_on_the_results": {"notes": ["Within 1.5 eV of the Fermi level the density of states, per eV and atom and averaged over about 0.1 eV, is highest (0.81) at +1.45 eV. Within 1.5 eV of the Fermi level it is lowest (0.30) at −0.50 eV.", "The remaining notes are on the crystal's structure and ground state.", "The crystal's relaxation moved far from the starting structure."]}, "run_times": {"this_property": ["Our DFT code, r²SCAN single point with density of states (3 atoms, 1,100 k-points, 6,804-point k-mesh for the density of states): 25 s on 4 vCPUs (AMD EPYC)."]}}